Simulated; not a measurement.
{"series": "Guests on Mg's site in MgZnO2 (Pmc2_1)", "what_changes": "the guest", "about": "These values are gathered from the members' own records, and the series may have further members that aren't given here. A pair of members is compared in the methods that have both. The methods disagree on it if two put it in opposite orders, each by more than any stated margin, and it's otherwise too close to tell if one is within that margin. Signs are counted likewise. A percentage is null where the mean size is within the margin. Agreement between methods doesn't show that they're right.", "quantities": [{"quantity": "the donor level, at which it stops being positive, in eV below the conduction-band bottom", "methods_and_checks": ["Each member is one guest atom in a supercell at one k-point, corrected for the cell's size, and usually by a larger cell in r²SCAN, which in narrow gaps has four. With VASP its structures were searched for in PBEsol and relaxed in r²SCAN, with rVV10 where that is named. The hybrids HSE06 and DD-RSH-CAM, in our DFT code, start mainly from those and from each other's, and r²SCAN's levels are set against HSE06's band edges, so the three aren't independent. Spin–orbit coupling is left out. Where an element has several sites, members may be on different ones. A value that isn't settled is left out, and the members' own records have further doubts. On 104 measured levels r²SCAN was 14% of the gap off on average, which passed our mark. It missed on 3d metals on a site and in Ge. On 105 measured levels HSE06 was 13% of the gap off on average, which passed our mark. It missed on 3d metals on a site, on interstitials and in Ge. On 98 measured levels DD-RSH-CAM was 16% of the gap off on average, which passed our mark. It missed on 3d metals on a site, on interstitials, in Ge, on single acceptors, on interstitial hydrogen and on 3d metals. The tests of the method as it's run here weren't blind: the calculation, and our rules for which values count, were refined after results on those cases had been seen, though nothing was fitted to them. In earlier blind tests against measurement, all three passed our mark on hydrogen and missed it on single donors, and r²SCAN passed it on 3d metals and missed it on single acceptors. A level in the gap is never negative, so the tally of signs says nothing here."], "members": [{"member": "Li", "note": "None is counted, though there may be one, in r²SCAN.", "HSE06": 3.36, "DD-RSH-CAM": 4.15}, {"member": "Be", "note": "It rests on a trapped carrier's orbital in r²SCAN. It isn't settled in HSE06.", "r²SCAN": 3.48, "DD-RSH-CAM": 4.02}, {"member": "B", "note": "A hydrogen-like model gives it in each method.", "r²SCAN": 0.08, "HSE06": 0.08, "DD-RSH-CAM": 0.08}, {"member": "C", "note": "It is (+2/0) in r²SCAN. It isn't settled in HSE06 and DD-RSH-CAM.", "r²SCAN": 0.57}, {"member": "Na", "note": "None is counted, though there may be one, in r²SCAN. In DD-RSH-CAM a state came from a start with a further trapped hole, which r²SCAN wasn't given.", "HSE06": 3.7, "DD-RSH-CAM": 4.07}, {"member": "Al", "note": "A hydrogen-like model gives it in each method.", "r²SCAN": 0.08, "HSE06": 0.08, "DD-RSH-CAM": 0.08}, {"member": "Si", "note": "None is counted, though there may be one, in r²SCAN. It isn't settled in HSE06 and DD-RSH-CAM."}, {"member": "P", "note": "None is counted, though there may be one, in r²SCAN. It isn't settled in HSE06 and DD-RSH-CAM."}, {"member": "K", "note": "None is counted, though there may be one, in r²SCAN. In HSE06 and DD-RSH-CAM a state came from a start with a further trapped hole, which r²SCAN wasn't given.", "HSE06": 3.4, "DD-RSH-CAM": 3.76}, {"member": "Ca", "note": "It rests on a trapped carrier's orbital in r²SCAN. None was found in HSE06.", "r²SCAN": 3.57, "DD-RSH-CAM": 4.5}, {"member": "Sc", "note": "A hydrogen-like model gives it in each method.", "r²SCAN": 0.08, "HSE06": 0.08, "DD-RSH-CAM": 0.08}, {"member": "Cr", "r²SCAN": 0.36, "HSE06": 0.61, "DD-RSH-CAM": 1.42}, {"member": "Mn", "r²SCAN": 1.91, "HSE06": 2.2, "DD-RSH-CAM": 3.34}, {"member": "Fe", "r²SCAN": 0.56, "HSE06": 0.83, "DD-RSH-CAM": 1.08}, {"member": "Co", "r²SCAN": 1.91, "HSE06": 2.24, "DD-RSH-CAM": 2.92}, {"member": "Ni", "note": "It isn't settled in DD-RSH-CAM.", "r²SCAN": 1.96, "HSE06": 2.32}, {"member": "Cu", "r²SCAN": 2.57, "HSE06": 3.19, "DD-RSH-CAM": 4.38}, {"member": "Ga", "note": "A hydrogen-like model gives it in each method.", "r²SCAN": 0.08, "HSE06": 0.08, "DD-RSH-CAM": 0.08}, {"member": "As", "note": "None is counted, though there may be one, in r²SCAN. It isn't settled in HSE06 and DD-RSH-CAM."}, {"member": "Y", "note": "A hydrogen-like model gives it in each method.", "r²SCAN": 0.08, "HSE06": 0.08, "DD-RSH-CAM": 0.08}, {"member": "Zr", "note": "None is counted, though there may be one, in r²SCAN. It isn't settled in HSE06 and DD-RSH-CAM."}, {"member": "Mo", "note": "It is (+2/0) in DD-RSH-CAM. A spread carrier makes it less sure in HSE06. None is counted, though there may be one, in r²SCAN.", "HSE06": 0.14, "DD-RSH-CAM": 0.77}, {"member": "Ru", "r²SCAN": 0.92, "HSE06": 1.13, "DD-RSH-CAM": 1.7}, {"member": "Rh", "r²SCAN": 1.9, "HSE06": 2.08, "DD-RSH-CAM": 3.1}, {"member": "Pd", "r²SCAN": 2.01, "HSE06": 2.26, "DD-RSH-CAM": 3.11}, {"member": "Ag", "r²SCAN": 2.78, "HSE06": 3.08, "DD-RSH-CAM": 3.79}, {"member": "Cd", "note": "It rests on a trapped carrier's orbital in r²SCAN. None was found in HSE06.", "r²SCAN": 3.58, "DD-RSH-CAM": 4.5}, {"member": "In", "note": "It isn't settled in r²SCAN and HSE06.", "DD-RSH-CAM": 0.4}, {"member": "Sn", "r²SCAN": 0.91, "HSE06": 0.86, "DD-RSH-CAM": 1.35}, {"member": "Sb", "note": "None is counted, though there may be one, in r²SCAN. It isn't settled in HSE06 and DD-RSH-CAM."}, {"member": "Ba", "note": "It rests on a trapped carrier's orbital in r²SCAN.", "r²SCAN": 3.3, "HSE06": 3.67, "DD-RSH-CAM": 4.01}, {"member": "La", "note": "A hydrogen-like model gives it in each method.", "r²SCAN": 0.08, "HSE06": 0.08, "DD-RSH-CAM": 0.08}, {"member": "Gd", "note": "A hydrogen-like model gives it in each method. Its 4f electrons are held in the core.", "r²SCAN": 0.08, "HSE06": 0.08, "DD-RSH-CAM": 0.08}, {"member": "Er", "note": "A hydrogen-like model gives it in each method. Its 4f electrons are held in the core.", "r²SCAN": 0.08, "HSE06": 0.08, "DD-RSH-CAM": 0.08}, {"member": "Hf", "note": "None is counted, though there may be one, in r²SCAN. It isn't settled in HSE06 and DD-RSH-CAM."}, {"member": "Ta", "note": "None is counted, though there may be one, in r²SCAN. It isn't settled in HSE06 and DD-RSH-CAM."}, {"member": "W", "note": "It isn't settled in HSE06.", "r²SCAN": 0.02, "DD-RSH-CAM": 0.07}, {"member": "Re", "r²SCAN": 0.74, "HSE06": 0.63, "DD-RSH-CAM": 0.92}, {"member": "Ir", "r²SCAN": 1.2, "HSE06": 1.19, "DD-RSH-CAM": 2.16}, {"member": "Pt", "r²SCAN": 1.73, "HSE06": 1.73, "DD-RSH-CAM": 2.36}, {"member": "Au", "note": "HSE06 isn't given the part of the larger supercell's change that it has already gained.", "r²SCAN": 2.59, "HSE06": 2.72, "DD-RSH-CAM": 3.31}, {"member": "Pb", "r²SCAN": 1.9, "HSE06": 1.86, "DD-RSH-CAM": 2.35}, {"member": "Bi", "note": "A hydrogen-like model gives it in HSE06. It rests on a trapped carrier's orbital in r²SCAN.", "r²SCAN": 0.15, "HSE06": 0.08, "DD-RSH-CAM": 0.21}], "agreement": {"margin": 0.05, "all methods": {"on_each_member's_sign": {"agree": 33, "disagree": 0, "too_close_to_tell": 1}, "on_each_pair's_order": {"agree": 459, "disagree": 14, "too_close_to_tell": 64}}, "r²SCAN against DD-RSH-CAM": {"on_each_member's_sign": {"agree": 28, "disagree": 0, "too_close_to_tell": 1}, "on_each_pair's_order": {"agree": 349, "disagree": 8, "too_close_to_tell": 49}, "mean_difference": -0.569, "mean_absolute_difference_as_percent_of_the_mean_size": 29.9, "mean_absolute_difference_in_changes_between_members_as_percent_of_their_mean_size": 30.9}, "HSE06 against DD-RSH-CAM": {"on_each_member's_sign": {"agree": 29, "disagree": 0}, "on_each_pair's_order": {"agree": 350, "disagree": 10, "too_close_to_tell": 46}, "mean_difference": -0.459, "mean_absolute_difference_as_percent_of_the_mean_size": 24.2, "mean_absolute_difference_in_changes_between_members_as_percent_of_their_mean_size": 24.4}}}, {"quantity": "the acceptor level, at which it turns negative, in eV above the valence-band top", "methods_and_checks": ["Each member is one guest atom in a supercell at one k-point, corrected for the cell's size, and usually by a larger cell in r²SCAN, which in narrow gaps has four. With VASP its structures were searched for in PBEsol and relaxed in r²SCAN, with rVV10 where that is named. The hybrids HSE06 and DD-RSH-CAM, in our DFT code, start mainly from those and from each other's, and r²SCAN's levels are set against HSE06's band edges, so the three aren't independent. Spin–orbit coupling is left out. Where an element has several sites, members may be on different ones. A value that isn't settled is left out, and the members' own records have further doubts. On 104 measured levels r²SCAN was 14% of the gap off on average, which passed our mark. It missed on 3d metals on a site and in Ge. On 105 measured levels HSE06 was 13% of the gap off on average, which passed our mark. It missed on 3d metals on a site, on interstitials and in Ge. On 98 measured levels DD-RSH-CAM was 16% of the gap off on average, which passed our mark. It missed on 3d metals on a site, on interstitials, in Ge, on single acceptors, on interstitial hydrogen and on 3d metals. The tests of the method as it's run here weren't blind: the calculation, and our rules for which values count, were refined after results on those cases had been seen, though nothing was fitted to them. In earlier blind tests against measurement, all three passed our mark on hydrogen and missed it on single donors, and r²SCAN passed it on 3d metals and missed it on single acceptors. A level in the gap is never negative, so the tally of signs says nothing here."], "members": [{"member": "Li", "note": "It rests on a trapped carrier's orbital in r²SCAN.", "r²SCAN": 1.21, "HSE06": 0.78, "DD-RSH-CAM": 2.42}, {"member": "Be", "note": "None was found in r²SCAN. None is counted, though there may be one, in DD-RSH-CAM. It isn't settled in HSE06."}, {"member": "B", "note": "None is counted, though there may be one, in each method."}, {"member": "C", "note": "None is counted, though there may be one, in r²SCAN. It isn't settled in HSE06 and DD-RSH-CAM."}, {"member": "Na", "note": "It rests on a trapped carrier's orbital in r²SCAN. In DD-RSH-CAM a state came from a start with a further trapped hole, which r²SCAN wasn't given.", "r²SCAN": 1.18, "HSE06": 0.7, "DD-RSH-CAM": 2.28}, {"member": "Al", "note": "None is counted, though there may be one, in each method."}, {"member": "Si", "note": "None is counted, though there may be one, in r²SCAN. It isn't settled in HSE06 and DD-RSH-CAM."}, {"member": "P", "note": "None is counted, though there may be one, in r²SCAN. It isn't settled in HSE06 and DD-RSH-CAM."}, {"member": "K", "note": "It rests on a trapped carrier's orbital in r²SCAN. In HSE06 and DD-RSH-CAM a state came from a start with a further trapped hole, which r²SCAN wasn't given.", "r²SCAN": 1.42, "HSE06": 0.92, "DD-RSH-CAM": 2.53}, {"member": "Ca", "note": "None was found in r²SCAN and HSE06. None is counted, though there may be one, in DD-RSH-CAM."}, {"member": "Sc", "note": "None is counted, though there may be one, in each method."}, {"member": "Cr", "note": "None is counted, though there may be one, in each method."}, {"member": "Mn", "note": "None was found in each method."}, {"member": "Fe", "note": "None was found in each method."}, {"member": "Co", "note": "None was found in HSE06. None is counted, though there may be one, in r²SCAN. It isn't settled in DD-RSH-CAM."}, {"member": "Ni", "note": "None was found in HSE06. None is counted, though there may be one, in r²SCAN. It isn't settled in DD-RSH-CAM."}, {"member": "Cu", "note": "None is counted, though there may be one, in DD-RSH-CAM.", "r²SCAN": 3.29, "HSE06": 3.46}, {"member": "Ga", "note": "None was found in each method."}, {"member": "As", "note": "None is counted, though there may be one, in r²SCAN. It isn't settled in HSE06 and DD-RSH-CAM."}, {"member": "Y", "note": "None is counted, though there may be one, in each method."}, {"member": "Zr", "note": "None is counted, though there may be one, in r²SCAN. It isn't settled in HSE06 and DD-RSH-CAM."}, {"member": "Nb", "note": "None is counted, though there may be one, in each method."}, {"member": "Mo", "note": "None is counted, though there may be one, in each method."}, {"member": "Ru", "note": "None was found in each method."}, {"member": "Rh", "note": "None was found in HSE06. None is counted, though there may be one, in r²SCAN.", "DD-RSH-CAM": 5.6}, {"member": "Pd", "r²SCAN": 3.2, "HSE06": 3.13, "DD-RSH-CAM": 4.54}, {"member": "Ag", "r²SCAN": 1.99, "HSE06": 1.73, "DD-RSH-CAM": 2.85}, {"member": "Cd", "note": "None was found in r²SCAN and HSE06. None is counted, though there may be one, in DD-RSH-CAM."}, {"member": "In", "note": "None is counted, though there may be one, in r²SCAN and HSE06.", "DD-RSH-CAM": 5.67}, {"member": "Sn", "note": "None is counted, though there may be one, in each method."}, {"member": "Sb", "note": "None is counted, though there may be one, in r²SCAN. It isn't settled in HSE06 and DD-RSH-CAM."}, {"member": "Ba", "note": "None was found in r²SCAN and HSE06. None is counted, though there may be one, in DD-RSH-CAM."}, {"member": "La", "note": "None is counted, though there may be one, in each method."}, {"member": "Ce", "note": "None is counted, though there may be one, in each method."}, {"member": "Gd", "note": "None is counted, though there may be one, in each method. Its 4f electrons are held in the core."}, {"member": "Er", "note": "None is counted, though there may be one, in each method. Its 4f electrons are held in the core."}, {"member": "Hf", "note": "None is counted, though there may be one, in r²SCAN. It isn't settled in HSE06 and DD-RSH-CAM."}, {"member": "Ta", "note": "None is counted, though there may be one, in r²SCAN. It isn't settled in HSE06 and DD-RSH-CAM."}, {"member": "W", "note": "None is counted, though there may be one, in each method."}, {"member": "Re", "note": "None was found in r²SCAN and HSE06.", "DD-RSH-CAM": 5.61}, {"member": "Ir", "r²SCAN": 3.72, "HSE06": 3.78, "DD-RSH-CAM": 5.4}, {"member": "Pt", "r²SCAN": 2.92, "HSE06": 2.89, "DD-RSH-CAM": 4.34}, {"member": "Au", "note": "HSE06 isn't given the part of the larger supercell's change that it has already gained.", "r²SCAN": 2.19, "HSE06": 2.07, "DD-RSH-CAM": 3.28}, {"member": "Pb", "note": "None is counted, though there may be one, in each method."}, {"member": "Bi", "note": "None is counted, though there may be one, in each method."}], "agreement": {"margin": 0.05, "all methods": {"on_each_member's_sign": {"agree": 9, "disagree": 0}, "on_each_pair's_order": {"agree": 35, "disagree": 0, "too_close_to_tell": 1}}, "r²SCAN against DD-RSH-CAM": {"on_each_member's_sign": {"agree": 8, "disagree": 0}, "on_each_pair's_order": {"agree": 27, "disagree": 0, "too_close_to_tell": 1}, "mean_difference": -1.23, "mean_absolute_difference_as_percent_of_the_mean_size": 35.5, "mean_absolute_difference_in_changes_between_members_as_percent_of_their_mean_size": 21.4}, "HSE06 against DD-RSH-CAM": {"on_each_member's_sign": {"agree": 8, "disagree": 0}, "on_each_pair's_order": {"agree": 28, "disagree": 0}, "mean_difference": -1.46, "mean_absolute_difference_as_percent_of_the_mean_size": 42.1, "mean_absolute_difference_in_changes_between_members_as_percent_of_their_mean_size": 16.8}}}, {"quantity": "formation energy from the elements at 0 K, with the Fermi level in mid-gap, in eV", "methods_and_checks": ["The guest comes from its element at 0 K, and any atom that it replaces returns to its own, so no compound limits their chemical potentials. The Fermi level is in the middle of HSE06's gap, and each method has its own lowest charge there. The elements have r²SCAN's structures and magnetic orders in each method, but for weak moments and moves worth under 0.05 eV, and any change that r²SCAN found in a larger supercell is added in each. Unless it's noted otherwise, the r²SCAN and rev-vdW-DF2 values are VASP's, shifted by our DFT code's difference from it on single points in r²SCAN. The HSE06 value comes from the same code and supercells as its levels, with no dispersion forces. The rev-vdW-DF2 value comes from single points in VASP on r²SCAN's structures and spins, at each charge within 0.5 eV of the lowest in r²SCAN. HSE06's and rev-vdW-DF2's formation energies haven't been checked against measurements."], "members": [{"member": "Li", "r²SCAN": 3.04, "HSE06": 2.98, "rev-vdW-DF2": 2.86}, {"member": "Be", "r²SCAN": 0.42, "rev-vdW-DF2": 0.13}, {"member": "B", "r²SCAN": 0.7, "HSE06": 0.43, "rev-vdW-DF2": 0.33}, {"member": "C", "note": "The shift of VASP's values is 0.23 eV downwards.", "r²SCAN": 5.3, "HSE06": 4.78, "rev-vdW-DF2": 4.7}, {"member": "Na", "note": "In DD-RSH-CAM a state came from a start with a further trapped hole, which r²SCAN wasn't given.", "r²SCAN": 3.96, "HSE06": 4.01, "rev-vdW-DF2": 4.01}, {"member": "Al", "r²SCAN": -2.06, "HSE06": -2.14, "rev-vdW-DF2": -2.0}, {"member": "Si", "note": "The shift of VASP's values is 0.21 eV downwards.", "r²SCAN": -1.61, "HSE06": -1.82, "rev-vdW-DF2": -1.53}, {"member": "P", "note": "The shift of VASP's values is 0.21 eV downwards.", "r²SCAN": 0.94, "HSE06": 0.49, "rev-vdW-DF2": 1.08}, {"member": "K", "note": "In HSE06 and DD-RSH-CAM a state came from a start with a further trapped hole, which r²SCAN wasn't given.", "r²SCAN": 5.0, "HSE06": 5.17, "rev-vdW-DF2": 4.96}, {"member": "Ca", "r²SCAN": 0.01, "HSE06": 0.1, "rev-vdW-DF2": 0.01}, {"member": "Sc", "note": "HSE06's value rests on elemental Sc, and a hybrid is poorly suited to a metal with partly filled d bands.", "r²SCAN": -2.78, "HSE06": -2.95, "rev-vdW-DF2": -2.64}, {"member": "Cr", "note": "The charge in mid-gap is +2 in r²SCAN, +1 in HSE06, +2 in rev-vdW-DF2. HSE06's value rests on elemental Cr, and a hybrid is poorly suited to a magnetic metal.", "r²SCAN": 1.39, "HSE06": 1.35, "rev-vdW-DF2": 1.57}, {"member": "Mn", "note": "The charge in mid-gap is +1 in r²SCAN, 0 in HSE06, +1 in rev-vdW-DF2. HSE06's value rests on elemental Mn, and a hybrid is poorly suited to a magnetic metal.", "r²SCAN": 1.83, "HSE06": 1.2, "rev-vdW-DF2": 2.32}, {"member": "Fe", "note": "HSE06's value rests on elemental Fe, and a hybrid is poorly suited to a magnetic metal.", "r²SCAN": 2.07, "HSE06": 1.37, "rev-vdW-DF2": 2.6}, {"member": "Co", "note": "The charge in mid-gap is +1 in r²SCAN, 0 in HSE06, +1 in rev-vdW-DF2. HSE06's value rests on elemental Co, and a hybrid is poorly suited to a magnetic metal.", "r²SCAN": 3.47, "HSE06": 2.34, "rev-vdW-DF2": 4.03}, {"member": "Ni", "note": "The charge in mid-gap is 0 in r²SCAN, 0 in HSE06, +1 in rev-vdW-DF2. HSE06's value rests on elemental Ni, and a hybrid is poorly suited to a magnetic metal.", "r²SCAN": 4.11, "HSE06": 3.17, "rev-vdW-DF2": 4.59}, {"member": "Cu", "r²SCAN": 5.02, "HSE06": 4.62, "rev-vdW-DF2": 5.15}, {"member": "Ga", "r²SCAN": 0.74, "HSE06": 0.6, "rev-vdW-DF2": 0.8}, {"member": "Ge", "note": "The shift of VASP's values is 0.30 eV downwards.", "r²SCAN": 1.69, "HSE06": 1.45, "rev-vdW-DF2": 1.75}, {"member": "As", "r²SCAN": 4.33, "rev-vdW-DF2": 4.04}, {"member": "Y", "note": "HSE06's value rests on elemental Y, and a hybrid is poorly suited to a metal with partly filled d bands.", "r²SCAN": -2.35, "HSE06": -2.41, "rev-vdW-DF2": -2.14}, {"member": "Zr", "note": "HSE06's value rests on elemental Zr, and a hybrid is poorly suited to a metal with partly filled d bands.", "r²SCAN": -2.62, "HSE06": -2.71, "rev-vdW-DF2": -2.35}, {"member": "Nb", "note": "HSE06's value rests on elemental Nb, and a hybrid is poorly suited to a metal with partly filled d bands. The shift of VASP's values is 0.21 eV downwards.", "r²SCAN": -0.14, "HSE06": -0.25, "rev-vdW-DF2": 0.02}, {"member": "Mo", "note": "HSE06's value rests on elemental Mo, and a hybrid is poorly suited to a metal with partly filled d bands. The shift of VASP's values is 0.21 eV downwards.", "r²SCAN": 2.6, "HSE06": 2.44, "rev-vdW-DF2": 2.96}, {"member": "Ru", "note": "The charge in mid-gap is +1 in r²SCAN, +1 in HSE06, +2 in rev-vdW-DF2. HSE06's value rests on elemental Ru, and a hybrid is poorly suited to a metal with partly filled d bands.", "r²SCAN": 5.87, "HSE06": 5.43, "rev-vdW-DF2": 6.17}, {"member": "Rh", "note": "The charge in mid-gap is +1 in r²SCAN, 0 in HSE06, +1 in rev-vdW-DF2. HSE06's value rests on elemental Rh, and a hybrid is poorly suited to a metal with partly filled d bands.", "r²SCAN": 6.32, "HSE06": 5.75, "rev-vdW-DF2": 6.51}, {"member": "Pd", "note": "The charge in mid-gap is 0 in r²SCAN, 0 in HSE06, +1 in rev-vdW-DF2. HSE06's value rests on elemental Pd, and a hybrid is poorly suited to a metal with partly filled d bands.", "r²SCAN": 6.72, "HSE06": 6.42, "rev-vdW-DF2": 6.93}, {"member": "Ag", "note": "The charge in mid-gap is 0 in r²SCAN, −1 in HSE06, 0 in rev-vdW-DF2.", "r²SCAN": 6.74, "HSE06": 6.76, "rev-vdW-DF2": 6.66}, {"member": "Cd", "r²SCAN": 3.58, "HSE06": 3.64, "rev-vdW-DF2": 3.71}, {"member": "In", "r²SCAN": 2.04, "HSE06": 2.12, "rev-vdW-DF2": 2.27}, {"member": "Sn", "note": "The shift of VASP's values is 0.24 eV downwards.", "r²SCAN": 2.59, "HSE06": 2.58, "rev-vdW-DF2": 2.6}, {"member": "Sb", "r²SCAN": 4.22, "rev-vdW-DF2": 4.02}, {"member": "Ba", "r²SCAN": 1.62, "HSE06": 1.79, "rev-vdW-DF2": 1.68}, {"member": "La", "note": "HSE06's value rests on elemental La, and a hybrid is poorly suited to a metal with partly filled d bands.", "r²SCAN": -1.57, "HSE06": -1.54, "rev-vdW-DF2": -1.29}, {"member": "Ce", "r²SCAN": -1.8, "rev-vdW-DF2": -1.47}, {"member": "Gd", "note": "The 4f electrons of Gd are held in the core, in the metal too, which may move all these values alike by some tenths of an eV. Its 4f electrons are held in the core.", "r²SCAN": -2.01, "HSE06": -1.97, "rev-vdW-DF2": -1.69}, {"member": "Er", "note": "The shift of VASP's values is 0.23 eV upwards. The 4f electrons of Er are held in the core, in the metal too, which may move all these values alike by some tenths of an eV. Its 4f electrons are held in the core.", "r²SCAN": -2.29, "HSE06": -2.24, "rev-vdW-DF2": -1.97}, {"member": "Hf", "note": "HSE06's value rests on elemental Hf, and a hybrid is poorly suited to a metal with partly filled d bands.", "r²SCAN": -2.77, "HSE06": -2.79, "rev-vdW-DF2": -2.44}, {"member": "Ta", "note": "HSE06's value rests on elemental Ta, and a hybrid is poorly suited to a metal with partly filled d bands. The shift of VASP's values is 0.34 eV downwards.", "r²SCAN": -0.61, "HSE06": -0.67, "rev-vdW-DF2": -0.38}, {"member": "W", "note": "The charge in mid-gap is +2 in r²SCAN, +2 in HSE06, +3 in rev-vdW-DF2. HSE06's value rests on elemental W, and a hybrid is poorly suited to a metal with partly filled d bands. The shift of VASP's values is 0.37 eV downwards.", "r²SCAN": 3.31, "HSE06": 3.17, "rev-vdW-DF2": 3.44}, {"member": "Re", "note": "HSE06's value rests on elemental Re, and a hybrid is poorly suited to a metal with partly filled d bands. The shift of VASP's values is 0.60 eV downwards.", "r²SCAN": 5.08, "HSE06": 5.0, "rev-vdW-DF2": 5.23}, {"member": "Ir", "note": "HSE06's value rests on elemental Ir, and a hybrid is poorly suited to a metal with partly filled d bands.", "r²SCAN": 7.45, "HSE06": 7.15, "rev-vdW-DF2": 7.57}, {"member": "Pt", "note": "HSE06's value rests on elemental Pt, and a hybrid is poorly suited to a metal with partly filled d bands.", "r²SCAN": 7.54, "HSE06": 7.45, "rev-vdW-DF2": 7.68}, {"member": "Au", "note": "HSE06 isn't given the part of the larger supercell's change that it has already gained.", "r²SCAN": 7.55, "HSE06": 7.73, "rev-vdW-DF2": 7.41}, {"member": "Pb", "r²SCAN": 4.5, "HSE06": 4.75, "rev-vdW-DF2": 4.46}, {"member": "Bi", "r²SCAN": 4.12, "HSE06": 4.28, "rev-vdW-DF2": 3.93}], "agreement": {"margin": 0.1, "all methods": {"on_each_member's_sign": {"agree": 44, "disagree": 0, "too_close_to_tell": 2}, "on_each_pair's_order": {"agree": 978, "disagree": 26, "too_close_to_tell": 31}}, "rev-vdW-DF2 against r²SCAN": {"on_each_member's_sign": {"agree": 44, "disagree": 0, "too_close_to_tell": 2}, "on_each_pair's_order": {"agree": 996, "disagree": 7, "too_close_to_tell": 32}, "mean_difference": 0.109, "mean_absolute_difference_as_percent_of_the_mean_size": 6.6, "mean_absolute_difference_in_changes_between_members_as_percent_of_their_mean_size": 7.3}, "HSE06 against r²SCAN": {"on_each_member's_sign": {"agree": 41, "disagree": 0, "too_close_to_tell": 1}, "on_each_pair's_order": {"agree": 823, "disagree": 13, "too_close_to_tell": 25}, "mean_difference": -0.168, "mean_absolute_difference_as_percent_of_the_mean_size": 7.1, "mean_absolute_difference_in_changes_between_members_as_percent_of_their_mean_size": 8.7}}}, {"quantity": "its charge with the Fermi level in mid-gap", "methods_and_checks": ["Each member is one guest atom in a supercell at one k-point, corrected for the cell's size, and usually by a larger cell in r²SCAN, which in narrow gaps has four. With VASP its structures were searched for in PBEsol and relaxed in r²SCAN, with rVV10 where that is named. The hybrids HSE06 and DD-RSH-CAM, in our DFT code, start mainly from those and from each other's, and r²SCAN's levels are set against HSE06's band edges, so the three aren't independent. Spin–orbit coupling is left out. Where an element has several sites, members may be on different ones. A value that isn't settled is left out, and the members' own records have further doubts. On 104 measured levels r²SCAN was 14% of the gap off on average, which passed our mark. It missed on 3d metals on a site and in Ge. On 105 measured levels HSE06 was 13% of the gap off on average, which passed our mark. It missed on 3d metals on a site, on interstitials and in Ge. On 98 measured levels DD-RSH-CAM was 16% of the gap off on average, which passed our mark. It missed on 3d metals on a site, on interstitials, in Ge, on single acceptors, on interstitial hydrogen and on 3d metals. The tests of the method as it's run here weren't blind: the calculation, and our rules for which values count, were refined after results on those cases had been seen, though nothing was fitted to them. In earlier blind tests against measurement, all three passed our mark on hydrogen and missed it on single donors, and r²SCAN passed it on 3d metals and missed it on single acceptors. In the tallies, a charge of 0 or two equal charges count as too close to tell."], "members": [{"member": "Li", "r²SCAN": -1.0, "HSE06": -1.0, "DD-RSH-CAM": -1.0}, {"member": "Be", "r²SCAN": 0.0, "DD-RSH-CAM": 0.0}, {"member": "B", "r²SCAN": 1.0, "HSE06": 1.0, "DD-RSH-CAM": 1.0}, {"member": "C", "r²SCAN": 2.0, "HSE06": 2.0, "DD-RSH-CAM": 2.0}, {"member": "Na", "note": "In DD-RSH-CAM a state came from a start with a further trapped hole, which r²SCAN wasn't given.", "r²SCAN": -1.0, "HSE06": -1.0, "DD-RSH-CAM": -1.0}, {"member": "Al", "r²SCAN": 1.0, "HSE06": 1.0, "DD-RSH-CAM": 1.0}, {"member": "Si", "r²SCAN": 2.0, "HSE06": 2.0, "DD-RSH-CAM": 2.0}, {"member": "P", "r²SCAN": 3.0, "HSE06": 3.0}, {"member": "K", "note": "In HSE06 and DD-RSH-CAM a state came from a start with a further trapped hole, which r²SCAN wasn't given.", "r²SCAN": -1.0, "HSE06": -1.0, "DD-RSH-CAM": -1.0}, {"member": "Ca", "r²SCAN": 0.0, "HSE06": 0.0, "DD-RSH-CAM": 0.0}, {"member": "Sc", "r²SCAN": 1.0, "HSE06": 1.0, "DD-RSH-CAM": 1.0}, {"member": "Cr", "r²SCAN": 2.0, "HSE06": 1.0, "DD-RSH-CAM": 1.0}, {"member": "Mn", "r²SCAN": 1.0, "HSE06": 0.0, "DD-RSH-CAM": 0.0}, {"member": "Fe", "r²SCAN": 1.0, "HSE06": 1.0, "DD-RSH-CAM": 1.0}, {"member": "Co", "r²SCAN": 1.0, "HSE06": 0.0, "DD-RSH-CAM": 0.0}, {"member": "Ni", "r²SCAN": 0.0, "HSE06": 0.0}, {"member": "Cu", "r²SCAN": 0.0, "HSE06": 0.0, "DD-RSH-CAM": 0.0}, {"member": "Ga", "r²SCAN": 1.0, "HSE06": 1.0, "DD-RSH-CAM": 1.0}, {"member": "Ge", "r²SCAN": 2.0, "HSE06": 2.0, "DD-RSH-CAM": 2.0}, {"member": "As", "r²SCAN": 1.0}, {"member": "Y", "r²SCAN": 1.0, "HSE06": 1.0, "DD-RSH-CAM": 1.0}, {"member": "Zr", "r²SCAN": 2.0, "HSE06": 2.0, "DD-RSH-CAM": 2.0}, {"member": "Nb", "r²SCAN": 3.0, "HSE06": 3.0, "DD-RSH-CAM": 3.0}, {"member": "Mo", "r²SCAN": 2.0, "HSE06": 2.0, "DD-RSH-CAM": 2.0}, {"member": "Ru", "r²SCAN": 1.0, "HSE06": 1.0, "DD-RSH-CAM": 1.0}, {"member": "Rh", "r²SCAN": 1.0, "HSE06": 0.0, "DD-RSH-CAM": 0.0}, {"member": "Pd", "r²SCAN": 0.0, "HSE06": 0.0, "DD-RSH-CAM": 0.0}, {"member": "Ag", "r²SCAN": 0.0, "HSE06": -1.0, "DD-RSH-CAM": -1.0}, {"member": "Cd", "r²SCAN": 0.0, "HSE06": 0.0, "DD-RSH-CAM": 0.0}, {"member": "In", "r²SCAN": 1.0, "HSE06": 1.0, "DD-RSH-CAM": 1.0}, {"member": "Sn", "r²SCAN": 2.0, "HSE06": 2.0, "DD-RSH-CAM": 2.0}, {"member": "Sb", "r²SCAN": 1.0}, {"member": "Ba", "r²SCAN": 0.0, "HSE06": 0.0, "DD-RSH-CAM": 0.0}, {"member": "La", "r²SCAN": 1.0, "HSE06": 1.0, "DD-RSH-CAM": 1.0}, {"member": "Ce", "r²SCAN": 2.0, "DD-RSH-CAM": 2.0}, {"member": "Gd", "note": "Its 4f electrons are held in the core.", "r²SCAN": 1.0, "HSE06": 1.0, "DD-RSH-CAM": 1.0}, {"member": "Er", "note": "Its 4f electrons are held in the core.", "r²SCAN": 1.0, "HSE06": 1.0, "DD-RSH-CAM": 1.0}, {"member": "Hf", "r²SCAN": 2.0, "HSE06": 2.0, "DD-RSH-CAM": 2.0}, {"member": "Ta", "r²SCAN": 3.0, "HSE06": 3.0, "DD-RSH-CAM": 3.0}, {"member": "W", "r²SCAN": 2.0, "HSE06": 2.0, "DD-RSH-CAM": 3.0}, {"member": "Re", "r²SCAN": 3.0, "HSE06": 3.0, "DD-RSH-CAM": 3.0}, {"member": "Ir", "r²SCAN": 1.0, "HSE06": 1.0, "DD-RSH-CAM": 1.0}, {"member": "Pt", "r²SCAN": 1.0, "HSE06": 1.0, "DD-RSH-CAM": 1.0}, {"member": "Au", "note": "HSE06 isn't given the part of the larger supercell's change that it has already gained.", "r²SCAN": 0.0, "HSE06": 0.0, "DD-RSH-CAM": 0.0}, {"member": "Pb", "r²SCAN": 1.0, "HSE06": 1.0, "DD-RSH-CAM": 2.0}, {"member": "Bi", "r²SCAN": 1.0, "HSE06": 1.0, "DD-RSH-CAM": 1.0}], "agreement": {"all methods": {"on_each_member's_sign": {"agree": 32, "disagree": 0, "too_close_to_tell": 12}, "on_each_pair's_order": {"agree": 647, "disagree": 1, "too_close_to_tell": 294}}, "HSE06 against r²SCAN": {"on_each_member's_sign": {"agree": 31, "disagree": 0, "too_close_to_tell": 11}, "on_each_pair's_order": {"agree": 596, "disagree": 0, "too_close_to_tell": 265}, "mean_difference": -0.119, "mean_absolute_difference_as_percent_of_the_mean_size": 9.8, "mean_absolute_difference_in_changes_between_members_as_percent_of_their_mean_size": 18.7}, "DD-RSH-CAM against r²SCAN": {"on_each_member's_sign": {"agree": 31, "disagree": 0, "too_close_to_tell": 11}, "on_each_pair's_order": {"agree": 579, "disagree": 1, "too_close_to_tell": 281}, "mean_difference": -0.0714, "mean_absolute_difference_as_percent_of_the_mean_size": 14.0, "mean_absolute_difference_in_changes_between_members_as_percent_of_their_mean_size": 27.8}}}, {"quantity": "the distance from the guest to its nearest atom at that charge, in Å", "methods_and_checks": ["It is VASP's, in the first supercell, after a search in PBEsol, and wasn't checked against measurement. Each functional relaxes from the last one's structure, and stops once it's predicted to gain under 8 meV more (16 in r²SCAN, after its first step), so distances may be a few hundredths of an Å off its own minimum, or still the last one's."], "members": [{"member": "Li", "r²SCAN": 1.96}, {"member": "Be", "r²SCAN": 1.69}, {"member": "B", "r²SCAN": 1.52}, {"member": "C", "r²SCAN": 1.42}, {"member": "Na", "note": "In DD-RSH-CAM a state came from a start with a further trapped hole, which r²SCAN wasn't given.", "r²SCAN": 2.17}, {"member": "Al", "r²SCAN": 1.79}, {"member": "Si", "r²SCAN": 1.66}, {"member": "P", "r²SCAN": 1.56}, {"member": "K", "note": "In HSE06 and DD-RSH-CAM a state came from a start with a further trapped hole, which r²SCAN wasn't given.", "r²SCAN": 2.42}, {"member": "Ca", "r²SCAN": 2.2}, {"member": "Sc", "r²SCAN": 2.0}, {"member": "Cr", "r²SCAN": 1.79}, {"member": "Mn", "r²SCAN": 1.89}, {"member": "Fe", "r²SCAN": 1.89}, {"member": "Co", "r²SCAN": 1.88}, {"member": "Ni", "r²SCAN": 1.97}, {"member": "Cu", "r²SCAN": 1.91}, {"member": "Ga", "r²SCAN": 1.86}, {"member": "Ge", "r²SCAN": 1.79}, {"member": "As", "r²SCAN": 1.83}, {"member": "Y", "r²SCAN": 2.14}, {"member": "Zr", "r²SCAN": 2.0}, {"member": "Nb", "r²SCAN": 1.86}, {"member": "Mo", "r²SCAN": 1.93}, {"member": "Ru", "r²SCAN": 2.07}, {"member": "Rh", "r²SCAN": 2.03}, {"member": "Pd", "r²SCAN": 2.15}, {"member": "Ag", "r²SCAN": 2.11}, {"member": "Cd", "r²SCAN": 2.17}, {"member": "In", "r²SCAN": 2.05}, {"member": "Sn", "r²SCAN": 1.97}, {"member": "Sb", "r²SCAN": 2.02}, {"member": "Ba", "r²SCAN": 2.44}, {"member": "La", "r²SCAN": 2.24}, {"member": "Ce", "r²SCAN": 2.14}, {"member": "Gd", "note": "Its 4f electrons are held in the core.", "r²SCAN": 2.16}, {"member": "Er", "note": "Its 4f electrons are held in the core.", "r²SCAN": 2.09}, {"member": "Hf", "r²SCAN": 1.95}, {"member": "Ta", "r²SCAN": 1.88}, {"member": "W", "r²SCAN": 1.94}, {"member": "Re", "r²SCAN": 1.86}, {"member": "Ir", "r²SCAN": 2.03}, {"member": "Pt", "r²SCAN": 2.08}, {"member": "Au", "note": "HSE06 isn't given the part of the larger supercell's change that it has already gained.", "r²SCAN": 2.05}, {"member": "Pb", "r²SCAN": 2.19}, {"member": "Bi", "r²SCAN": 2.19}]}]}